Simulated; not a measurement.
{"material": "Pm-3m FeCo(110) on P6₃mc CdS(10-10)", "family": "metals on semiconductors and insulators", "design": {"substrate": "CdS", "film": "FeCo", "fit": 1}, "method": "One abrupt interface between two stoichiometric slabs in vacuum, at 0 K, with the film strained to the substrate. Indices are on the axes of each space group's standard setting. Each crystal was relaxed beforehand in r²SCAN+rVV10 in VASP. The learned potential PET-MAD ranked its faces and endings, and with D3 chose the arrangement, and but for magnetic metals and some other magnets set the film's thinning and inner displacements and each slab's far face, which DFT holds as they are. r²SCAN+rVV10 in our DFT code (PAW, 480 eV, dipole correction) relaxed up to 6 Å on each side of the interface, and the same atoms of each slab alone, for up to three pairs of endings. The values are those of the pair with the highest work of separation less the cost of its two cuts, which is the potential's less what the bare slabs gain in DFT. Band edges are those of the unstrained bulk crystals in HSE06, plus any spin–orbit shift from r²SCAN in VASP, lined up by the atoms' potentials in each slab's middle, and followed to the interface along any field there.", "check_against_measurements": {"summary": "The barriers were compared with published measurements on 249 pairs, whatever face was measured and with a pair's two barriers related by its measured gap, and were 0.45 eV off for electrons and 0.53 for holes (root mean square), with the largest misses on wide gaps. Their differences between two substrates under one metal beat predicting none, though for electrons only narrowly without the gaps of over 5 eV, but those between two metals on one substrate didn't: they were 0.44 eV off against 0.38, though 70% of those measured at 0.2 eV or more had the right sign. The works were compared with those of 62 pairs, mostly from liquid drops on ceramics or glass and then raised by 28% (the median by which the solid metals' calculated surface energies exceed their liquids' measured surface tensions), and were 0.76 J/m² too high on average, most of all on nitrides, SiC and diamond, and their differences were worse than predicting none (1.04 against 0.54 J/m²). The dipole is unchecked. Where two metals' barriers were calculated to differ by 0.65 eV or more, the measured difference was typically a third of that, so a ranking of metals is the calculation's, and may not hold in real contacts. The 25 electron barriers that were calculated at 0.6 eV or less, with 1.5 eV or more for holes, were 0.5 eV too low on average. About a fifth of the library was added after this comparison: most of its magnets, ordered alloys and semimetals, every crystal of over 24 atoms, and those with Pr, Nd or a noble gas. Eleven electron barriers with those metals, seven of them Cr's, were then 0.77 eV off, or 0.43 without Cr on BN, which was 2.2 eV too low. Three more were stopped unfinished.", "properties": {"electron barrier": {"bar": "missed, with an error in a change of substrate of 0.63 eV, against a bar of 0.40 and 1.31 for predicting no change", "least_change_taken_as_resolved": "0.65 eV"}, "hole barrier": {"bar": "missed, with an error in a change of substrate of 0.80 eV, against a bar of 0.40 and 1.71 for predicting no change", "least_change_taken_as_resolved": "0.8 eV"}}, "failed": {"a barrier's change between two metals on one substrate": "an error of 0.44 eV, against a bar of 0.40 and 0.38 for predicting no change", "work of separation": "an error in a change of 1.04 J/m², against a bar of 0.45 and 0.54 for predicting no change"}}, "known_limit": "Against measurements of liquid metals on crystals with a gap, this method's works of separation did worse than predicting no change. They are those of ideal, clean faces, and can be many times the measured ones, above all on diamond, SiC and nitrides.", "warnings": ["Nothing tests how far the two crystals would react in time, or whether this interface could be grown. Other faces, endings or oxygen contents can give very different values."], "caution": "Some of these results are doubtful; see the notes after them.", "substrate": {"formula": "CdS", "space_group": "P6_3mc", "lattice_lengths_A": [4.149, 4.149, 6.761], "face": "(10-10)", "cells_in_the_ending": 1, "outer_planes_before_relaxing": "CdS, CdS at 1.2 Å", "on_the_relaxed_bare_face": "each element's outermost atom lies at a depth of 0.0 Å for S and 0.8 Å for Cd", "hse06_gap_eV": 2.19, "r2scan_rvv10_gap_without_spin_orbit_coupling_eV": 1.59, "spin_orbit_coupling_included": true, "bare_ionisation_energy_eV": 6.74, "bare_electron_affinity_eV": 4.54}, "film": {"formula": "FeCo", "space_group": "Pm-3m", "lattice_lengths_A": [2.828, 2.828, 2.828], "face": "(110)", "cells_in_the_ending": 1, "outer_planes_before_relaxing": "FeCo, FeCo at 2.0 Å", "on_the_relaxed_bare_face": "each element's outermost atom lies at a depth of 0.0 Å for Fe and 0.1 Å for Co", "note": "The lattice lengths are the unstrained crystal's, and the bare levels the strained film's.", "bare_work_function_eV": 5.02}, "fit": "5 cells of FeCo(110) on 2 of CdS(10-10), with [1-10] along [1-210], in 56.1 Å² and 108 atoms; the film is strained by +3.8% and −4.4% in the plane and +0.3% along its normal", "values": {"electron_barrier_eV": 0.12, "hole_barrier_eV": 2.08, "work_of_separation_J_per_m2": 1.63, "shortest_distance_across_A": 2.3, "interface_dipole_eV": 0.36}, "standard_errors": {"electron_barrier_eV": 0.2, "hole_barrier_eV": 0.2, "interface_dipole_eV": 0.2}, "definitions": {"electron_barrier_eV": "The substrate's conduction edge less the Fermi level.", "hole_barrier_eV": "The Fermi level less the substrate's valence edge.", "work_of_separation_J_per_m2": "The energy to part the interface into two relaxed slabs, with the film still strained.", "shortest_distance_across_A": "The shortest distance between an atom of the substrate and one of the film.", "interface_dipole_eV": "How far joining raises the film's levels against the substrate's, from where a common vacuum level puts them.", "standard_errors": "Rough allowances for tied endings, a field in a slab, charge in r²SCAN's bands or a semimetal's gap on the k-mesh. They aren't statistical, and leave out the method's own error."}, "search": ["the learned potential PET-MAD, with D3's dispersion, relaxed 32 placings, and has a work of separation of 1.85 J/m² for this one", "CdS ends, before relaxing and in one cell of its face, in CdS, CdS at 1.2 Å", "FeCo ends, before relaxing and in one cell of its face, in FeCo, FeCo at 2.0 Å", "the potential has no spin, and was given Cr in place of Fe and Ni in place of Co", "in the search, ferromagnetic FeCo kept its bulk's structure throughout"], "other_endings": [], "bonding": "shortest distance across 2.30 Å (Fe–S, the film's atom first); contacts within 1.17 times their covalent radii and 0.7 Å of both atoms' shortest: Fe–S 7.1 per nm² at 2.30–2.59 Å, Co–S 3.6 per nm² at 2.41–2.44 Å, Fe–Cd 5.3 per nm² at 2.64–2.77 Å, Co–Cd 5.3 per nm² at 2.68–2.79 Å", "structure": {"cell_A": [[4.149, 0.0, 0.0], [0.0, 13.522, 0.0], [0.0, 0.0, 44.8]], "symbols": "Cd S Cd S Cd S Cd S Cd S Cd S Cd S Cd S Cd S Cd S Cd S Cd S Cd S Cd S Cd S Cd S Cd S Cd S Cd S Cd S Cd S Cd S Cd S Cd S Fe Co Fe Co Fe Co Fe Co Fe Co Fe Co Fe Co Fe Co Fe Co Fe Co Fe Co Fe Co Fe Co Fe Co Fe Co Fe Co Fe Co Fe Co Fe Co Fe Co Fe Co Fe Co Fe Co Fe Co Fe Co Fe Co Fe Co Fe Co Fe Co Fe Co", "substrate_atoms": 48, "positions_from_the_learned_potential_A": [[2.08, 13.07, 7.36], [2.07, 4.02, 6.6], [0.0, 3.36, 7.84], [0.0, 0.77, 7.99], [0.0, 13.47, 10.41], [0.0, 4.18, 10.31], [2.07, 3.38, 11.54], [2.07, 0.84, 11.54], [2.07, 0.0, 13.93], [2.07, 4.22, 13.93], [0.0, 3.38, 15.13], [0.0, 0.84, 15.13], [4.15, 0.0, 17.53], [4.15, 4.22, 17.53], [2.07, 3.38, 18.72], [2.07, 0.84, 18.72], [2.07, 0.0, 21.12], [2.07, 4.22, 21.12], [4.13, 3.42, 22.29], [4.13, 0.86, 22.42], [3.98, 13.38, 24.7], [0.7, 4.36, 24.54], [2.87, 3.79, 25.95], [1.91, 13.45, 26.42], [2.08, 6.3, 7.36], [2.07, 10.78, 6.6], [0.0, 10.13, 7.84], [0.0, 7.54, 7.99], [0.0, 6.71, 10.41], [0.0, 10.94, 10.31], [2.07, 10.14, 11.54], [2.07, 7.6, 11.54], [2.07, 6.76, 13.93], [2.07, 10.98, 13.93], [0.0, 10.14, 15.13], [0.0, 7.6, 15.13], [4.15, 6.76, 17.53], [4.15, 10.98, 17.53], [2.07, 10.14, 18.72], [2.07, 7.6, 18.72], [2.07, 6.76, 21.12], [2.07, 10.98, 21.12], [4.15, 10.0, 22.12], [4.13, 7.51, 22.45], [0.01, 6.81, 24.92], [4.05, 10.86, 24.47], [2.0, 10.54, 25.84], [2.0, 7.79, 26.4], [3.39, 1.16, 38.2], [1.32, 2.51, 38.2], [1.32, 1.16, 36.19], [3.39, 2.51, 36.19], [3.39, 1.16, 34.18], [1.32, 2.51, 34.18], [1.32, 1.16, 32.18], [3.39, 2.51, 32.18], [3.39, 1.16, 30.17], [1.32, 2.51, 30.17], [1.32, 1.16, 28.16], [3.39, 2.51, 28.16], [3.39, 3.86, 38.2], [1.32, 5.21, 38.2], [1.32, 3.86, 36.19], [3.39, 5.21, 36.19], [3.39, 3.86, 34.18], [1.32, 5.21, 34.18], [1.32, 3.86, 32.18], [3.39, 5.21, 32.18], [3.39, 3.86, 30.17], [1.32, 5.21, 30.17], [1.32, 3.86, 28.16], [3.39, 5.21, 28.16], [3.39, 6.57, 38.2], [1.32, 7.92, 38.2], [1.32, 6.57, 36.19], [3.39, 7.92, 36.19], [3.39, 6.57, 34.18], [1.32, 7.92, 34.18], [1.32, 6.57, 32.18], [3.39, 7.92, 32.18], [3.39, 6.57, 30.17], [1.32, 7.92, 30.17], [1.32, 6.57, 28.16], [3.39, 7.92, 28.16], [3.39, 9.27, 38.2], [1.32, 10.62, 38.2], [1.32, 9.27, 36.19], [3.39, 10.62, 36.19], [3.39, 9.27, 34.18], [1.32, 10.62, 34.18], [1.32, 9.27, 32.18], [3.39, 10.62, 32.18], [3.39, 9.27, 30.17], [1.32, 10.62, 30.17], [1.32, 9.27, 28.16], [3.39, 10.62, 28.16], [3.39, 11.97, 38.2], [1.32, 13.33, 38.2], [1.32, 11.97, 36.19], [3.39, 13.33, 36.19], [3.39, 11.97, 34.18], [1.32, 13.33, 34.18], [1.32, 11.97, 32.18], [3.39, 13.33, 32.18], [3.39, 11.97, 30.17], [1.32, 13.33, 30.17], [1.32, 11.97, 28.16], [3.39, 13.33, 28.16]], "relaxed_positions_A": [[2.08, 13.07, 7.36], [2.07, 4.02, 6.6], [0.0, 3.36, 7.84], [0.0, 0.77, 7.99], [0.0, 13.47, 10.41], [0.0, 4.18, 10.31], [2.07, 3.38, 11.54], [2.07, 0.84, 11.54], [2.07, 0.0, 13.93], [2.07, 4.22, 13.93], [0.0, 3.38, 15.13], [0.0, 0.84, 15.13], [4.15, 0.0, 17.53], [4.15, 4.22, 17.53], [2.07, 3.38, 18.72], [2.07, 0.84, 18.72], [2.07, 0.0, 21.12], [2.07, 4.22, 21.12], [4.13, 3.42, 22.31], [4.14, 0.85, 22.38], [4.04, 13.41, 24.71], [0.53, 4.3, 24.59], [2.7, 3.78, 26.05], [1.98, 13.6, 26.28], [2.08, 6.3, 7.36], [2.07, 10.78, 6.6], [0.0, 10.13, 7.84], [0.0, 7.54, 7.99], [0.0, 6.71, 10.41], [0.0, 10.94, 10.31], [2.07, 10.14, 11.54], [2.07, 7.6, 11.54], [2.07, 6.76, 13.93], [2.07, 10.98, 13.93], [0.0, 10.14, 15.13], [0.0, 7.6, 15.13], [4.15, 6.76, 17.53], [4.15, 10.98, 17.53], [2.07, 10.14, 18.72], [2.07, 7.6, 18.72], [2.07, 6.76, 21.12], [2.07, 10.98, 21.12], [4.15, 10.0, 22.16], [4.15, 7.5, 22.41], [0.03, 6.8, 24.92], [4.06, 10.89, 24.49], [2.0, 10.53, 25.88], [2.1, 7.76, 26.22], [3.39, 1.2, 38.25], [1.32, 2.55, 38.25], [1.32, 1.2, 36.24], [3.39, 2.55, 36.24], [3.39, 1.2, 34.24], [1.32, 2.55, 34.24], [1.31, 1.18, 32.22], [3.38, 2.54, 32.24], [3.39, 1.19, 30.21], [1.29, 2.54, 30.24], [1.29, 1.29, 28.11], [3.38, 2.59, 28.35], [3.39, 3.9, 38.25], [1.32, 5.25, 38.25], [1.32, 3.9, 36.24], [3.39, 5.25, 36.24], [3.39, 3.9, 34.24], [1.32, 5.25, 34.24], [1.31, 3.9, 32.23], [3.38, 5.26, 32.25], [3.37, 3.91, 30.25], [1.3, 5.27, 30.24], [1.26, 3.91, 28.26], [3.38, 5.22, 28.33], [3.39, 6.6, 38.25], [1.32, 7.96, 38.25], [1.32, 6.6, 36.24], [3.39, 7.96, 36.24], [3.39, 6.6, 34.24], [1.32, 7.96, 34.24], [1.31, 6.62, 32.23], [3.39, 7.96, 32.23], [3.39, 6.61, 30.2], [1.31, 7.95, 30.18], [1.3, 6.54, 28.1], [3.41, 7.92, 28.24], [3.39, 9.31, 38.25], [1.32, 10.66, 38.25], [1.32, 9.31, 36.24], [3.39, 10.66, 36.24], [3.39, 9.31, 34.24], [1.32, 10.66, 34.24], [1.32, 9.31, 32.2], [3.39, 10.66, 32.22], [3.4, 9.3, 30.18], [1.32, 10.66, 30.17], [1.32, 9.28, 28.15], [3.43, 10.66, 28.27], [3.39, 12.01, 38.25], [1.32, 13.37, 38.25], [1.32, 12.01, 36.24], [3.39, 13.37, 36.24], [3.39, 12.01, 34.24], [1.32, 13.37, 34.24], [1.32, 12.01, 32.2], [3.39, 13.36, 32.23], [3.4, 12.02, 30.17], [1.31, 13.37, 30.17], [1.32, 12.03, 28.1], [3.41, 13.4, 28.25]], "largest_force_eV_per_A": 0.062}, "notes_on_the_results": {"warnings": ["The Fermi level has reached r²SCAN's own conduction band, whose carriers hold it back, so the barriers are less sure. The edges are read just behind the relaxed atoms."]}, "run_times": ["structure search with the learned potential PET-MAD and D3 (108 atoms): 172 s on 16 vCPUs (AMD EPYC).", "r²SCAN+rVV10 potentials and edges of a bulk crystal in our DFT code (4 atoms): 5 s on 16 vCPUs (Intel Xeon).", "HSE06 band edges of a bulk crystal in our DFT code (4 atoms): 23 s on 16 vCPUs (Intel Xeon).", "r²SCAN+rVV10 relaxation of a slab in our DFT code, 3 runs (48 to 108 atoms): 41 to 2,070 s each on 16 vCPUs (AMD EPYC, Intel Xeon).", "r²SCAN+rVV10 single point of a slab in our DFT code (108 atoms): 876 s on 60 vCPUs (AMD EPYC).", "r²SCAN+rVV10 single point of a slab in our DFT code, 2 runs (48 to 60 atoms): 128 to 131 s each on 16 vCPUs (Intel Xeon)."]}